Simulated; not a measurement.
{"material": "Fm-3m HfB₁₂(111) on P6₃/mmc BaAgP(0001)", "family": "metals on semiconductors and insulators", "design": {"substrate": "BaAgP", "film": "HfB12", "fit": 1}, "method": "One abrupt interface between two stoichiometric slabs in vacuum, at 0 K, with the film strained to the substrate. Indices are on the axes of each space group's standard setting. Each crystal was relaxed beforehand in r²SCAN+rVV10 in VASP. The learned potential PET-MAD ranked its faces and endings, and with D3 chose the arrangement, and but for magnetic metals and some other magnets set the film's thinning and inner displacements and each slab's far face, which DFT holds as they are. r²SCAN+rVV10 in our DFT code (PAW, 480 eV, dipole correction) relaxed up to 6 Å on each side of the interface, and the same atoms of each slab alone, for up to three pairs of endings. The values are those of the pair with the highest work of separation less the cost of its two cuts, which is the potential's less what the bare slabs gain in DFT. That pair's bare film is then compared, by its shape, with a table, made once beforehand, of the substrates that this library's calculations relaxed for the same cut of its face. Here the most like of them lies clearly above the lowest in a cell that tiles this one, of those with no more paired anions. So the film is also started from that lowest slab, strained to fit, and relaxed and run in the same way as the search's. It ends 0.25 J/m² lower, so the work of separation, the film's bare levels and the dipole are that film's. Band edges are those of the unstrained bulk crystals in HSE06, plus any spin–orbit shift, lined up by the atoms' potentials in each slab's middle, and followed to the interface along any field there. The spin–orbit shifts of BaAgP are from r²SCAN in VASP.", "check_against_measurements": {"summary": "The barriers were compared with published measurements on 249 pairs, whatever face was measured and with a pair's two barriers related by its measured gap, and were 0.45 eV off for electrons and 0.53 for holes (root mean square), with the largest misses on wide gaps. Their differences between two substrates under one metal beat predicting none, though for electrons only narrowly without the gaps of over 5 eV, but those between two metals on one substrate didn't: they were 0.44 eV off against 0.38, though 70% of those measured at 0.2 eV or more had the right sign. The works were compared with those of 62 pairs, mostly from liquid drops on ceramics or glass and then raised by 28% (the median by which the solid metals' calculated surface energies exceed their liquids' measured surface tensions), and were 0.76 J/m² too high on average, most of all on nitrides, SiC and diamond, and their differences were worse than predicting none (1.04 against 0.54 J/m²). The dipole is unchecked. Where two metals' barriers were calculated to differ by 0.65 eV or more, the measured difference was typically a third of that, so a ranking of metals is the calculation's, and may not hold in real contacts. The 25 electron barriers that were calculated at 0.6 eV or less, with 1.5 eV or more for holes, were 0.5 eV too low on average. About a fifth of the library was added after this comparison: most of its magnets, ordered alloys and semimetals, every crystal of over 24 atoms, and those with Pr, Nd or a noble gas. Eleven electron barriers with those metals, seven of them Cr's, were then 0.77 eV off, or 0.43 without Cr on BN, which was 2.2 eV too low. Three more were stopped unfinished.", "properties": {"electron barrier": {"bar": "missed, with an error in a change of substrate of 0.63 eV, against a bar of 0.40 and 1.31 for predicting no change", "least_change_taken_as_resolved": "0.65 eV"}, "hole barrier": {"bar": "missed, with an error in a change of substrate of 0.80 eV, against a bar of 0.40 and 1.71 for predicting no change", "least_change_taken_as_resolved": "0.8 eV"}}, "failed": {"a barrier's change between two metals on one substrate": "an error of 0.44 eV, against a bar of 0.40 and 0.38 for predicting no change", "work of separation": "an error in a change of 1.04 J/m², against a bar of 0.45 and 0.54 for predicting no change"}}, "known_limit": "Against measurements of liquid metals on crystals with a gap, this method's works of separation did worse than predicting no change. They are those of ideal, clean faces, and can be many times the measured ones, above all on diamond, SiC and nitrides.", "warnings": ["Nothing tests how far the two crystals would react in time, or whether this interface could be grown. Other faces, endings or oxygen contents can give very different values."], "caution": "Some of these results are doubtful; see the notes after them.", "substrate": {"formula": "BaAgP", "space_group": "P6_3/mmc", "lattice_lengths_A": [4.484, 4.484, 8.865], "face": "(0001)", "cells_in_the_ending": 2, "outer_planes_before_relaxing": "Ba, Ag₂P₂ at 2.2 Å", "on_the_relaxed_bare_face": "each element's outermost atom lies at a depth of 0.0 Å for Ba, 1.6 Å for Ag and 1.7 Å for P", "hse06_gap_eV": 0.73, "r2scan_rvv10_gap_without_spin_orbit_coupling_eV": 0.39, "spin_orbit_coupling_included": true, "bare_ionisation_energy_eV": 1.64, "bare_electron_affinity_eV": 0.91}, "film": {"formula": "HfB12", "space_group": "Fm-3m", "lattice_lengths_A": [7.364, 7.364, 7.364], "face": "(111)", "cells_in_the_ending": 1, "outer_planes_before_relaxing": "B₆, B₃ at 1.4 Å, Hf at 2.1 Å, B₃ at 2.8 Å", "on_the_relaxed_bare_face": "each element's outermost atom lies at a depth of 0.0 Å for B and 2.4 Å for Hf", "note": "The lattice lengths are the unstrained crystal's, and the bare levels the strained film's.", "bare_work_function_eV": 5.46}, "fit": "3 cells of HfB₁₂(111) on 4 of BaAgP(0001), with [11-2] along [1-210], in 69.6 Å² and 177 atoms; the film is strained by −0.6% and −0.6% in the plane and +0.2% along its normal", "values": {"electron_barrier_eV": 0.98, "hole_barrier_eV": -0.24, "work_of_separation_J_per_m2": 1.14, "shortest_distance_across_A": 2.98, "interface_dipole_eV": 3.57}, "standard_errors": {"electron_barrier_eV": 0.24, "hole_barrier_eV": 0.24, "interface_dipole_eV": 0.24}, "definitions": {"electron_barrier_eV": "The substrate's conduction edge less the Fermi level.", "hole_barrier_eV": "The Fermi level less the substrate's valence edge.", "work_of_separation_J_per_m2": "The energy to part the interface into two relaxed slabs, with the film still strained.", "shortest_distance_across_A": "The shortest distance between an atom of the substrate and one of the film.", "interface_dipole_eV": "How far joining raises the film's levels against the substrate's, from where a common vacuum level puts them.", "standard_errors": "Rough allowances for tied endings, a field in a slab, charge in r²SCAN's bands or a semimetal's gap on the k-mesh. They aren't statistical, and leave out the method's own error."}, "search": ["the learned potential PET-MAD, with D3's dispersion, relaxed 32 placings of 2 pairs of endings, and has a work of separation of 1.37 J/m² for this one, against its own bare slabs", "BaAgP(0001) is made neutral by a partly filled outer plane, and ends, before relaxing and in 2 cells of its face, in Ba, Ag₂P₂ at 2.2 Å", "HfB₁₂ ends, before relaxing and in one cell of its face, in B₆, B₃ at 1.4 Å, Hf at 2.1 Å, B₃ at 2.8 Å"], "other_endings": ["with HfB₁₂ ending in B₃, Hf at 0.7 Å, B₃ at 1.4 Å, B₆ at 2.8 Å, the search's own cells rank 0.62 J/m² behind in the same DFT, and that pair was taken no further"], "bonding": "shortest distance across 2.98 Å (B–Ba, the film's atom first); contacts within 1.17 times their covalent radii and 0.7 Å of both atoms' shortest: B–Ba 17.2 per nm² at 2.98–3.31 Å", "structure": {"cell_A": [[4.484, 7.766, 0.0], [-8.967, 0.0, 0.0], [0.0, 0.0, 50.4]], "symbols": "Ba Ag P Ag P Ba Ba Ag P Ag P Ba Ba Ag P Ag P Ba Ba Ag P Ag P Ba Ba Ag P Ag P Ba Ba Ag P Ag P Ba Ba Ag P Ag P Ba Ba Ag P Ag P Ba Ba Ag P Ag P Ba Ba Ag P Ag P Ba B B B Hf B B B B B B B B B B B B Hf B B B B B B B B B B B B Hf B B B B B B B B B B B B Hf B B B B B B B B B B B B Hf B B B B B B B B B B B B Hf B B B B B B B B B B B B Hf B B B B B B B B B B B B Hf B B B B B B B B B B B B Hf B B B B B B B B B", "substrate_atoms": 60, "positions_from_the_learned_potential_A": [[-4.49, 0.08, 7.52], [-2.24, 1.42, 9.42], [-2.24, 6.47, 9.21], [-4.49, 5.01, 9.16], [-4.48, 2.54, 9.56], [-0.0, 7.72, 11.58], [-2.24, 3.93, 11.55], [-2.24, 6.47, 13.78], [-2.24, 1.29, 13.78], [-4.48, 2.59, 13.78], [-4.48, 5.18, 13.78], [-4.48, -0.0, 16.0], [-2.24, 3.88, 16.0], [-2.24, 1.29, 18.22], [-2.24, 6.47, 18.22], [-4.48, 5.18, 18.22], [-4.48, 2.59, 18.22], [-4.48, -0.0, 20.43], [-2.24, 3.88, 20.43], [-2.24, 6.47, 22.65], [-2.24, 1.29, 22.65], [-4.48, 2.59, 22.65], [-4.48, 5.18, 22.65], [-4.48, 0.05, 24.96], [-2.24, 3.84, 24.94], [-2.22, 1.18, 27.27], [-2.24, 6.43, 26.86], [-4.47, 5.26, 27.09], [-4.48, 2.62, 27.05], [-2.21, 3.91, 29.26], [-0.0, 0.08, 7.52], [-6.72, 1.42, 9.42], [2.24, 6.47, 9.21], [-0.0, 5.01, 9.16], [-0.0, 2.54, 9.56], [-4.49, 7.72, 11.58], [2.24, 3.93, 11.55], [2.24, 6.47, 13.78], [-6.73, 1.29, 13.78], [0.0, 2.59, 13.78], [0.0, 5.18, 13.78], [0.0, 0.0, 16.0], [2.24, 3.88, 16.0], [-6.73, 1.29, 18.22], [2.24, 6.47, 18.22], [0.0, 5.18, 18.22], [0.0, 2.59, 18.22], [0.0, 0.0, 20.43], [2.24, 3.88, 20.43], [2.24, 6.47, 22.65], [-6.73, 1.29, 22.65], [0.0, 2.59, 22.65], [0.0, 5.18, 22.65], [0.0, 0.04, 24.96], [-6.72, 3.84, 24.94], [-6.73, 1.19, 27.26], [2.25, 6.43, 26.86], [0.0, 5.26, 27.08], [0.01, 2.63, 27.03], [2.25, 3.96, 29.26], [0.9, 5.29, 42.88], [-0.48, 6.1, 42.88], [-0.49, 4.49, 42.88], [-3.01, 0.13, 41.99], [1.96, 5.3, 41.62], [-5.5, 4.43, 41.62], [3.46, 6.16, 41.62], [0.0, 3.58, 40.16], [1.45, 4.42, 40.16], [-1.52, 4.46, 40.15], [-1.52, 6.13, 40.16], [1.45, 6.17, 40.15], [0.0, 7.01, 40.15], [-4.99, 5.3, 38.71], [2.46, 6.18, 38.7], [2.46, 4.42, 38.71], [-0.03, 5.3, 38.03], [-4.03, 5.3, 37.34], [1.98, 7.01, 37.34], [1.98, 3.59, 37.34], [-1.49, 6.18, 35.9], [-0.05, 7.01, 35.9], [1.47, 4.47, 35.9], [1.47, 6.13, 35.9], [-4.54, 6.18, 35.9], [2.99, 7.01, 35.9], [-2.02, 5.38, 34.45], [0.9, 3.53, 34.45], [1.04, 6.99, 34.45], [3.09, 5.52, 33.81], [-0.97, 5.64, 33.13], [0.14, 4.31, 33.13], [0.74, 5.95, 33.12], [1.48, 6.21, 31.59], [2.96, 6.98, 31.45], [-4.47, 4.45, 31.6], [-4.52, 6.13, 31.44], [-5.93, 3.64, 32.06], [1.5, 4.54, 32.05], [-3.58, 2.7, 42.88], [-4.97, 3.51, 42.88], [-4.97, 1.91, 42.88], [-3.01, 5.31, 41.99], [-2.52, 2.71, 41.62], [-1.02, 1.85, 41.62], [-1.02, 3.58, 41.62], [-4.48, 1.0, 40.16], [-3.04, 1.83, 40.16], [-6.0, 1.87, 40.15], [-6.0, 3.54, 40.16], [-3.04, 3.59, 40.15], [-4.48, 4.42, 40.15], [-0.5, 2.71, 38.71], [-2.03, 3.59, 38.7], [-2.03, 1.83, 38.71], [-4.51, 2.71, 38.03], [0.45, 2.71, 37.34], [-2.5, 4.42, 37.34], [-2.51, 1.0, 37.34], [-5.98, 3.59, 35.9], [-4.54, 4.42, 35.9], [-3.02, 1.88, 35.9], [-3.01, 3.54, 35.9], [-0.05, 3.59, 35.9], [-1.49, 4.42, 35.9], [-6.51, 2.62, 34.45], [-3.44, 1.02, 34.45], [-3.58, 4.48, 34.45], [-1.39, 2.48, 33.81], [-5.45, 2.36, 33.14], [-3.75, 2.05, 33.13], [-4.34, 3.7, 33.13], [-2.99, 3.47, 32.06], [-1.44, 4.37, 32.06], [-0.03, 1.88, 31.44], [0.01, 3.56, 31.6], [-1.53, 1.03, 31.47], [-3.01, 1.8, 31.61], [-8.07, 0.11, 42.88], [-0.48, 0.92, 42.88], [3.99, 7.08, 42.88], [1.47, 2.72, 41.99], [-7.0, 0.12, 41.62], [-1.02, 7.02, 41.62], [-5.5, 0.99, 41.62], [-4.48, 6.17, 40.16], [-3.04, 7.01, 40.16], [2.96, 7.05, 40.15], [-1.52, 0.95, 40.16], [-7.52, 1.0, 40.15], [0.0, 1.83, 40.15], [-4.99, 0.12, 38.71], [-6.51, 1.0, 38.7], [-2.03, 7.01, 38.71], [-0.03, 0.12, 38.03], [-4.03, 0.12, 37.34], [-6.99, 1.83, 37.34], [-2.51, 6.18, 37.34], [-1.49, 1.0, 35.9], [-0.05, 1.83, 35.9], [-3.02, 7.05, 35.9], [-7.5, 0.95, 35.9], [-4.54, 1.0, 35.9], [-5.97, 1.83, 35.9], [-1.94, 0.12, 34.42], [-3.55, 6.23, 34.42], [0.93, 1.78, 34.42], [-6.25, 0.12, 33.79], [-1.04, 0.12, 32.99], [-4.01, 7.01, 32.98], [0.47, 0.99, 32.98], [-7.46, 0.98, 31.45], [-6.02, 1.85, 31.6], [-0.12, 7.01, 31.99], [-4.61, 1.0, 31.99], [-1.54, 6.16, 31.6], [-2.97, 7.03, 31.45]], "relaxed_positions_A": [[-4.49, 0.08, 7.52], [-2.24, 1.42, 9.42], [-2.24, 6.47, 9.21], [-4.49, 5.01, 9.16], [-4.48, 2.54, 9.56], [-0.0, 7.72, 11.58], [-2.24, 3.93, 11.55], [-2.24, 6.47, 13.78], [-2.24, 1.29, 13.78], [-4.48, 2.59, 13.78], [-4.48, 5.18, 13.78], [-4.48, 0.0, 16.0], [-2.24, 3.88, 16.0], [-2.24, 1.29, 18.22], [-2.24, 6.47, 18.22], [-4.48, 5.18, 18.22], [-4.48, 2.59, 18.22], [-4.48, 0.0, 20.43], [-2.24, 3.88, 20.43], [-2.24, 6.47, 22.65], [-2.24, 1.29, 22.65], [-4.48, 2.59, 22.65], [-4.48, 5.18, 22.65], [-4.48, 0.05, 24.97], [-2.25, 3.84, 24.95], [-2.17, 1.19, 27.31], [-2.25, 6.44, 26.92], [-4.47, 5.29, 27.14], [-4.48, 2.61, 27.12], [-2.21, 3.91, 29.29], [-0.0, 0.08, 7.52], [-6.72, 1.42, 9.42], [2.24, 6.47, 9.21], [-0.0, 5.01, 9.16], [-0.0, 2.54, 9.56], [-4.49, 7.72, 11.58], [2.24, 3.93, 11.55], [2.24, 6.47, 13.78], [-6.73, 1.29, 13.78], [0.0, 2.59, 13.78], [0.0, 5.18, 13.78], [0.0, 0.0, 16.0], [2.24, 3.88, 16.0], [-6.73, 1.29, 18.22], [2.24, 6.47, 18.22], [0.0, 5.18, 18.22], [0.0, 2.59, 18.22], [0.0, 0.0, 20.43], [2.24, 3.88, 20.43], [2.24, 6.47, 22.65], [-6.73, 1.29, 22.65], [0.0, 2.59, 22.65], [0.0, 5.18, 22.65], [0.01, 0.05, 24.96], [-6.73, 3.84, 24.95], [-6.67, 1.2, 27.34], [2.24, 6.44, 26.9], [0.0, 5.28, 27.12], [0.01, 2.62, 27.09], [2.25, 4.02, 29.28], [0.89, 5.28, 42.95], [-0.49, 6.09, 42.94], [-0.5, 4.49, 42.95], [-3.02, 0.12, 42.06], [1.96, 5.29, 41.69], [-5.51, 4.43, 41.69], [3.46, 6.16, 41.69], [-0.01, 3.58, 40.22], [1.44, 4.41, 40.22], [-1.53, 4.46, 40.22], [-1.53, 6.12, 40.22], [1.44, 6.17, 40.22], [-0.01, 7.0, 40.22], [-4.99, 5.29, 38.77], [2.45, 6.17, 38.77], [2.45, 4.41, 38.77], [-0.03, 5.29, 38.1], [-4.04, 5.29, 37.41], [1.97, 7.0, 37.41], [1.97, 3.58, 37.41], [-1.5, 6.17, 35.97], [-0.06, 7.0, 35.97], [1.46, 4.46, 35.97], [1.46, 6.12, 35.96], [-4.54, 6.17, 35.97], [2.99, 7.0, 35.97], [-2.04, 5.4, 34.52], [0.87, 3.5, 34.53], [1.06, 6.98, 34.52], [3.09, 5.52, 33.87], [-0.97, 5.65, 33.2], [0.14, 4.31, 33.21], [0.74, 5.95, 33.19], [1.43, 6.21, 31.62], [2.93, 6.96, 31.46], [-4.47, 4.43, 31.65], [-4.55, 6.12, 31.46], [-5.92, 3.65, 32.12], [1.49, 4.56, 32.12], [-3.59, 2.69, 42.95], [-4.97, 3.5, 42.94], [-4.98, 1.9, 42.95], [-3.02, 5.3, 42.06], [-2.53, 2.7, 41.69], [-1.02, 1.84, 41.69], [-1.03, 3.57, 41.69], [-4.49, 0.99, 40.22], [-3.04, 1.82, 40.22], [-6.01, 1.87, 40.22], [-6.01, 3.54, 40.22], [-3.04, 3.58, 40.22], [-4.49, 4.41, 40.22], [-0.51, 2.7, 38.77], [-2.03, 3.58, 38.77], [-2.03, 1.82, 38.77], [-4.52, 2.7, 38.1], [0.45, 2.7, 37.41], [-2.51, 4.41, 37.41], [-2.51, 0.99, 37.41], [-5.98, 3.58, 35.97], [-4.54, 4.41, 35.97], [-3.02, 1.87, 35.97], [-3.02, 3.53, 35.96], [-0.06, 3.58, 35.97], [-1.5, 4.41, 35.97], [-6.53, 2.59, 34.53], [-3.42, 1.02, 34.52], [-3.61, 4.5, 34.53], [-1.4, 2.48, 33.89], [-5.47, 2.35, 33.2], [-3.75, 2.05, 33.2], [-4.36, 3.69, 33.2], [-2.99, 3.44, 32.13], [-1.44, 4.35, 32.14], [-0.07, 1.88, 31.45], [0.02, 3.57, 31.65], [-1.55, 1.05, 31.47], [-3.06, 1.79, 31.63], [-8.08, 0.1, 42.95], [-0.49, 0.91, 42.94], [3.99, 7.08, 42.95], [1.46, 2.71, 42.06], [-7.01, 0.11, 41.69], [-1.02, 7.02, 41.69], [-5.51, 0.98, 41.69], [-4.49, 6.17, 40.22], [-3.04, 7.0, 40.22], [2.96, 7.04, 40.22], [-1.53, 0.95, 40.22], [-7.53, 0.99, 40.22], [-0.01, 1.82, 40.22], [-4.99, 0.11, 38.77], [-6.52, 0.99, 38.77], [-2.03, 7.0, 38.77], [-0.03, 0.11, 38.1], [-4.04, 0.11, 37.41], [-7.0, 1.82, 37.41], [-2.51, 6.17, 37.41], [-1.5, 0.99, 35.97], [-0.06, 1.82, 35.97], [-3.02, 7.05, 35.97], [-7.5, 0.94, 35.96], [-4.54, 0.99, 35.97], [-5.98, 1.82, 35.97], [-1.91, 0.12, 34.47], [-3.58, 6.25, 34.47], [0.9, 1.74, 34.47], [-6.27, 0.12, 33.86], [-1.06, 0.11, 32.98], [-4.01, 6.99, 32.98], [0.48, 1.0, 32.98], [-7.46, 0.97, 31.45], [-6.03, 1.87, 31.63], [-0.16, 6.99, 32.07], [-4.64, 1.01, 32.07], [-1.55, 6.13, 31.64], [-2.98, 7.03, 31.45]], "largest_force_eV_per_A": 0.063}, "notes_on_the_results": {"warnings": ["Alone, the slab of BaAgP has states deep in its gap, as a face that isn't fully reconstructed does. Its bare levels, the dipole and the work may therefore be far from a real surface's, and so may the line-up where the crystals hardly bond.", "The Fermi level has reached r²SCAN's own valence band, whose carriers hold it back, so the barriers are less sure. The edges are read just behind the relaxed atoms.", "A negative barrier's size isn't reliable, since the edges were corrected after the charge had settled, and the k-mesh misses the band's extremum. It means that there is little or no barrier, and that the other is about the gap.", "The joined cell is the search's own, and wasn't started again from the lower bare film, so it may not be the lowest. A lower one would have a higher work, and could have another line-up and dipole.", "The comparison with measurements had each search's own bare slabs and joined cell, so it doesn't test a work that is found this way."]}, "run_times": ["structure search with the learned potential PET-MAD and D3 (177 atoms): 359 s on 16 vCPUs (Intel Xeon).", "r²SCAN+rVV10 potentials and edges of a bulk crystal in our DFT code (6 atoms): 8 s on 16 vCPUs (AMD EPYC).", "HSE06 band edges of a bulk crystal in our DFT code (6 atoms): 8 s on 16 vCPUs (AMD EPYC).", "r²SCAN+rVV10 relaxation of a slab in our DFT code, 4 runs (117 to 177 atoms): 85 to 883 s each on 16 vCPUs (Intel Xeon).", "r²SCAN+rVV10 single point of a slab in our DFT code, 3 runs (60 to 177 atoms): 265 to 3,007 s each on 16 vCPUs (AMD EPYC, Intel Xeon).", "r²SCAN+rVV10 relaxation of a slab in our DFT code (60 atoms): 229 s on 16 vCPUs (AMD EPYC).", "r²SCAN+rVV10 single point of a slab in our DFT code, 2 runs (117 atoms): 68 to 97 s each on 16 vCPUs (Intel Xeon).", "r²SCAN+rVV10 relaxation of the film that starts from the table's slab in our DFT code (117 atoms): 280 s on 16 vCPUs (Intel Xeon).", "r²SCAN+rVV10 single point of the film that starts from the table's slab in our DFT code (117 atoms): 125 s on 16 vCPUs (Intel Xeon).", "HSE06 band edges of BaAgP, at listed points and over the zone, in our DFT code (6 atoms): 13 s on 16 vCPUs (AMD EPYC)."]}